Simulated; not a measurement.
{"series": "Adsorption of Htfac on monoclinic HfO₂(-111)", "what_changes": "how the surface is ended", "about": "These values are gathered from the members' own records, and the series may have further members that aren't given here. A pair of members is compared in the methods that have both. The methods disagree on it if two put it in opposite orders, each by more than any stated margin, and it's otherwise too close to tell if one is within that margin. Signs are counted likewise. A percentage is null where the mean size is within the margin. Agreement between methods doesn't show that they're right.", "quantities": [{"quantity": "adsorption energy, in eV", "methods_and_checks": ["Plane-wave PAW DFT, with one adsorbate in a periodic slab's cell. A learned potential proposed the poses, r²SCAN+rVV10 relaxed the best, and the other functionals took its lowest structure, which they relaxed again on metals and left as it was elsewhere, so another form may be lower in them. Each value is for the lowest structure found in which the adsorbate stays whole, counted from the clean slab and the free adsorbate, and is negative for binding. A member that reacted in every start, or in effect in its lowest structure, is missing. Reactions weren't searched for and no barrier was calculated, so a member with no remark on a lower product may be only metastable too. Members can also differ in their cell, as each one's coverage shows, and unlike surfaces in their slab's thickness and in how fully they're ended."], "members": [{"member": "bare monoclinic HfO₂(-111)", "note": "0.8 per nm²; O bonded to the surface's Hf at 2.04 Å; the search also met a lower product of a reaction, at -3.08 eV in r²SCAN+rVV10; its class is unchecked against measurements", "r²SCAN+rVV10": -2.27, "rev-vdW-DF2": -1.77, "RPBE-D3": -1.33, "HSE06-D3": -2.3, "ωB97M-V": -2.51}, {"member": "fluorinated monoclinic HfO₂(-111), with 18.3 F per nm²", "note": "0.8 per nm²; O bonded to the surface's Hf at 2.08 Å, hydrogen-bonded, with 2 Hf–O and 4 Hf–F bonds of the slab opened; counted from a metastable form of the clean slab; its class is unchecked against measurements", "r²SCAN+rVV10": -1.31, "rev-vdW-DF2": -1.08, "RPBE-D3": -1.04, "HSE06-D3": -1.34, "ωB97M-V": -1.35}, {"member": "hydroxylated monoclinic HfO₂(-111), with 2.3 terminal OH and 2.3 bridging OH per nm²", "note": "0.8 per nm²; O bonded to the surface's Hf at 2.14 Å; the search also met a lower product of a reaction, at -2.17 eV in r²SCAN+rVV10; its class is unchecked against measurements", "r²SCAN+rVV10": -1.46, "rev-vdW-DF2": -1.05, "HSE06-D3": -1.44, "ωB97M-V": -1.62}]}]}